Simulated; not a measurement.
{"series": "Ni at the grain boundaries of Ru (hcp)", "what_changes": "the boundary", "about": "These values are gathered from the members' own records, and the series may have further members that aren't given here. A pair of members is compared in the methods that have both. The methods disagree on it if two put it in opposite orders, each by more than any stated margin, and it's otherwise too close to tell if one is within that margin. Signs are counted likewise. A percentage is null where the mean size is within the margin. Agreement between methods doesn't show that they're right.", "quantities": [{"quantity": "segregation energy, in eV: the guest's lowest form at the boundary less its lowest in the bulk, so negative where it's bound", "methods_and_checks": ["r²SCAN relaxations, from a learned potential's search, with the other methods as single points on those structures, scaled to their own lattices. They're at 0 K, with one guest in a small periodic cell. In our tests on 14 cases in metals, twice the area moved the lowest segregation energy by 0.04 eV on average (6% of the mean size, and at most 0.20 eV), and the change in the work of separation by 0.05 eV on average (5% of the mean size, and at most 0.39 eV). Harder searches on other potentials found a form over 0.05 eV lower, in the bulk or at the boundary, in none of 40 random cases, and on the faces in 1 of 40. This sort missed its lab check, of segregation energies in metals. Differences between guests' enthalpies in one metal were off by 0.43 eV, or 139% of their measured size. The median of three of our higher-energy boundaries stood for a polycrystal. Ours is the lowest site's energy at 0 K, while a measurement is made hot, and averages over many sites."], "members": [{"member": "Σ13 (31-40)[0001] symmetric tilt boundary", "r²SCAN": -0.63, "PBEsol": -0.66, "RPBE": -0.55}, {"member": "(10-11)[1-210] symmetric tilt boundary", "r²SCAN": -0.48, "PBEsol": -0.5, "RPBE": -0.42}, {"member": "(11-22)[1-100] symmetric tilt boundary", "r²SCAN": -0.17, "PBEsol": -0.18, "RPBE": -0.16}, {"member": "(10-13)[1-210] symmetric tilt boundary", "r²SCAN": -0.45, "PBEsol": -0.45, "RPBE": -0.41}, {"member": "(10-12)[1-210] symmetric tilt boundary", "r²SCAN": -0.56, "PBEsol": -0.58, "RPBE": -0.48}, {"member": "(11-21)[1-100] symmetric tilt boundary", "r²SCAN": -0.41, "PBEsol": -0.42, "RPBE": -0.37}, {"member": "(20-21)[1-210] symmetric tilt boundary", "r²SCAN": -0.41, "PBEsol": -0.43, "RPBE": -0.37}, {"member": "Σ7 (0001) twist boundary", "r²SCAN": -0.38, "PBEsol": -0.39, "RPBE": -0.36}, {"member": "Σ7 (21-30)[0001] symmetric tilt boundary", "r²SCAN": -0.55, "PBEsol": -0.59, "RPBE": -0.49}, {"member": "(11-23)[1-100] symmetric tilt boundary", "r²SCAN": -0.38, "PBEsol": -0.41, "RPBE": -0.36}, {"member": "(21-31) twin boundary", "r²SCAN": -0.58, "PBEsol": -0.61, "RPBE": -0.52}, {"member": "(11-24)[1-100] symmetric tilt boundary", "r²SCAN": -0.37, "PBEsol": -0.41, "RPBE": -0.34}], "agreement": {"margin": 0.05, "all methods": {"on_each_member's_sign": {"agree": 12, "disagree": 0}, "on_each_pair's_order": {"agree": 44, "disagree": 0, "too_close_to_tell": 22}}, "PBEsol against r²SCAN": {"on_each_member's_sign": {"agree": 12, "disagree": 0}, "on_each_pair's_order": {"agree": 47, "disagree": 0, "too_close_to_tell": 19}, "mean_difference": -0.0217, "mean_absolute_difference_as_percent_of_the_mean_size": 4.8, "mean_absolute_difference_in_changes_between_members_as_percent_of_their_mean_size": 10.5}, "RPBE against r²SCAN": {"on_each_member's_sign": {"agree": 12, "disagree": 0}, "on_each_pair's_order": {"agree": 45, "disagree": 0, "too_close_to_tell": 21}, "mean_difference": 0.045, "mean_absolute_difference_as_percent_of_the_mean_size": 10.1, "mean_absolute_difference_in_changes_between_members_as_percent_of_their_mean_size": 19.3}}}, {"quantity": "change in the ideal work of separation, in eV for each guest, when the boundary is parted into two free faces, with the guest in its lowest form on or just under either face", "methods_and_checks": ["r²SCAN relaxations, from a learned potential's search, with the other methods as single points on those structures, scaled to their own lattices. They're at 0 K, with one guest in a small periodic cell. In our tests on 14 cases in metals, twice the area moved the lowest segregation energy by 0.04 eV on average (6% of the mean size, and at most 0.20 eV), and the change in the work of separation by 0.05 eV on average (5% of the mean size, and at most 0.39 eV). Harder searches on other potentials found a form over 0.05 eV lower, in the bulk or at the boundary, in none of 40 random cases, and on the faces in 1 of 40. This sort passed its lab check, of the sign of a guest's effect on cohesion in metals. Most of those measurements are loose, and the size of the change is unchecked."], "members": [{"member": "Σ13 (31-40)[0001] symmetric tilt boundary", "note": "In r²SCAN and RPBE, on the faces, the cell without the guest is magnetic, which may be an artefact.", "r²SCAN": -0.3, "PBEsol": -0.36, "RPBE": -0.34}, {"member": "(10-11)[1-210] symmetric tilt boundary", "r²SCAN": -0.17, "PBEsol": -0.21, "RPBE": -0.24}, {"member": "(11-22)[1-100] symmetric tilt boundary", "note": "In r²SCAN, on the faces, the cell without the guest is magnetic, which may be an artefact.", "r²SCAN": -0.56, "PBEsol": -0.6, "RPBE": -0.56}, {"member": "(10-13)[1-210] symmetric tilt boundary", "note": "In r²SCAN, on the faces, the cell without the guest is magnetic, which may be an artefact.", "r²SCAN": -0.34, "PBEsol": -0.4, "RPBE": -0.38}, {"member": "(10-12)[1-210] symmetric tilt boundary", "r²SCAN": -0.05, "PBEsol": -0.1, "RPBE": -0.14}, {"member": "(11-21)[1-100] symmetric tilt boundary", "note": "In r²SCAN, on the faces, the cell without the guest is magnetic, which may be an artefact.", "r²SCAN": -0.44, "PBEsol": -0.52, "RPBE": -0.48}, {"member": "(20-21)[1-210] symmetric tilt boundary", "note": "In r²SCAN, on the faces, the cell without the guest is magnetic, which may be an artefact.", "r²SCAN": -0.35, "PBEsol": -0.36, "RPBE": -0.36}, {"member": "Σ7 (0001) twist boundary", "r²SCAN": -0.01, "PBEsol": -0.03, "RPBE": -0.05}, {"member": "Σ7 (21-30)[0001] symmetric tilt boundary", "note": "In r²SCAN, PBEsol and RPBE, on the faces, the cell without the guest is magnetic, which may be an artefact.", "r²SCAN": -0.29, "PBEsol": -0.46, "RPBE": -0.42}, {"member": "(11-23)[1-100] symmetric tilt boundary", "note": "In r²SCAN, on the faces, the cell without the guest is magnetic, which may be an artefact.", "r²SCAN": -0.5, "PBEsol": -0.56, "RPBE": -0.54}, {"member": "(21-31) twin boundary", "note": "In r²SCAN, on the faces, the cell without the guest is magnetic, which may be an artefact.", "r²SCAN": -0.3, "PBEsol": -0.34, "RPBE": -0.35}, {"member": "(11-24)[1-100] symmetric tilt boundary", "note": "In r²SCAN, on the faces, the cell without the guest is magnetic, which may be an artefact.", "r²SCAN": -0.53, "PBEsol": -0.62, "RPBE": -0.62}], "agreement": {"margin": 0.05, "all methods": {"on_each_member's_sign": {"agree": 10, "disagree": 0, "too_close_to_tell": 2}, "on_each_pair's_order": {"agree": 51, "disagree": 1, "too_close_to_tell": 14}}, "PBEsol against r²SCAN": {"on_each_member's_sign": {"agree": 10, "disagree": 0, "too_close_to_tell": 2}, "on_each_pair's_order": {"agree": 51, "disagree": 1, "too_close_to_tell": 14}, "mean_difference": -0.06, "mean_absolute_difference_as_percent_of_the_mean_size": 18.8, "mean_absolute_difference_in_changes_between_members_as_percent_of_their_mean_size": 20.9}, "RPBE against r²SCAN": {"on_each_member's_sign": {"agree": 10, "disagree": 0, "too_close_to_tell": 2}, "on_each_pair's_order": {"agree": 52, "disagree": 1, "too_close_to_tell": 13}, "mean_difference": -0.0533, "mean_absolute_difference_as_percent_of_the_mean_size": 16.7, "mean_absolute_difference_in_changes_between_members_as_percent_of_their_mean_size": 19.7}}}]}